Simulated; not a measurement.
{"property": "how strain changes a point defect's energies", "host": "hexagonal La2O3", "formula": "La2O3", "defect": "Al on a site of La paired with N on a site of O", "symbol": "Al_La–N_O", "method": "Plane-wave PAW DFT, in a supercell of 120 sites with one k-point away from Γ, Gaussian smearing of 0.01 eV and no symmetry, at 0 K and without vibrations, dispersion or spin–orbit coupling. Each charge starts from its own lowest site, structure and spin, which a search of many sites, rebonded shapes and random moves had found in r²SCAN and HSE06, without strain and with an older build. HSE06 relaxed the atoms to 0.005 eV/Å without strain, and to 0.01 at each strain of the series. DD-r²SCAN and r²SCAN each moved the atoms again, without strain. Each method has its own lattice and elastic constants, and its cutoff's middle is 510 eV in HSE06, 570 eV in DD-r²SCAN and 570 eV in r²SCAN. DD-r²SCAN is a dielectric-dependent global hybrid on r²SCAN, whose 22.5% of exact exchange is the inverse of r²SCAN's optical permittivity. Each relaxed cell was searched for lower electronic states, with an open shell's net spin held. A strained one starts from the unstrained structure and magnetic order, so another form may come lower under strain. Dipoles come from the stress less the perfect supercell's, averaged over the defect's own symmetry. Charged formation energies have Kumagai and Oba's correction, with r²SCAN's static permittivity and its slope in the strain. Their dipoles take the band edge's own slope, in place of the program's estimated offset.", "known_error": "Against measurements, and as a share of their mean size, HSE06 missed the volumes of 12 dopants in Si, Ge, GaAs and diamond by 20% on average, the pressure shifts of 16 levels in Si, Ge, GaAs and InP by 19%, and the traceless dipoles of 6 defects in Si and diamond by 26%, with every clear sign right. Most of those levels' shifts are largely the band's own. No other host was checked, and so no oxide or nitride.", "definitions": "Strain and stress are positive in tension. The conventional cell's a lies along x and its b in the plane of x and y, and tensors are listed as xx, yy, zz, yz, xz and xy. The elastic dipole is minus the formation energy's slope in the strain, with the atoms' chemical potentials fixed. The relaxation volume is that energy's slope in the pressure, where 1 Å³ is 6.24 meV/GPa. It's the crystal's change of volume at a fixed number of sites. An atom's listed neighbours are only its nearest, and may leave out bonds that are over about a tenth longer. A charged defect's values depend on where its electrons go, and have the Fermi level tied to the valence band's top unless they name the conduction band. Where a strain splits either edge, dipoles and slopes take its mean, while the series takes the highest valence state and the lowest conduction one. In this host two valleys of the valence band's top are nearly level, so its slope is a blend of theirs. Under biaxial strain the crystal is a film on the named plane with a free face, and under uniaxial stress a bar along the named direction with free sides, both by linear elasticity. Slopes are for the printed orientation under each equivalent plane or direction. The series takes at each sign the one that lowers the energy most, as if the defect could turn. Each charge is oriented and turned by itself, so the difference of two charges' printed slopes needn't be a level's. The values hold only for the printed form and its copies under the host's symmetry. Any form on an unlike site or along an unlike bond wasn't strained, though it can lie close in energy and have slopes of the other sign.", "notes": ["By the search it can also take the charge +5 and +7, at which it wasn't strained.", "All the methods share a supercell and k-point that needn't have the host's symmetry. Where an unpaired electron has nearly equal orbitals to choose from, that can pick one or turn the dipole.", "In HSE06 the correction for the charge's images gives +7 Å³ of the relaxation volume of the charge +4, which is less sure for that."], "host_crystal": {"space_group": "P-3m1", "a_b_c_Å": {"HSE06": [3.919, 3.919, 6.139], "DD-r²SCAN": [3.923, 3.923, 6.111], "r²SCAN": [3.935, 3.935, 6.127]}, "volume_per_atom_Å3": {"HSE06": 16.33, "DD-r²SCAN": 16.29, "r²SCAN": 16.43}, "bulk_modulus_GPa": {"HSE06": 117, "DD-r²SCAN": 121, "r²SCAN": 116}, "elastic_constants_in_HSE06_GPa": {"C11": 215, "C12": 127, "C13": 83, "C14": 35, "C24": -35, "C33": 138, "C44": 63, "C56": 35, "C66": 44}, "band_gap_eV": {"HSE06": 5.28, "DD-r²SCAN": 6.05, "r²SCAN": 4.23}, "gap_under_pressure_meV_per_GPa": {"HSE06": 5.2, "DD-r²SCAN": 3.0, "r²SCAN": 1.8}, "dipole_to_add_per_unit_charge_for_the_conduction_band_in_HSE06_eV": [3.6, 3.6, -1.3, 0.0, 0.0, 0.0]}, "states": [{"charge": 4, "net_spin_μB": 1, "structure_in_HSE06": {"point_group_within_0.04_Å": "1", "in_words": "One N has 2 O at 1.32 to 1.35 Å, 1 Al at 1.93 Å and 1 La at 3.01 Å, and lies 1.14 Å from a site of La, which in the perfect crystal has 7 neighbours at a mean 2.53 Å. One Al has 3 O at 1.74 to 1.76 Å and 1 N at 1.93 Å, and lies 0.91 Å from a site of La, which in the perfect crystal has 7 neighbours at a mean 2.53 Å. A site of O, which in the perfect crystal has 4 neighbours at a mean 2.38 Å, is empty, with 3 La at 2.47 to 2.53 Å, 1 Al at 2.60 Å and 1 N at 3.10 Å from its middle. The host's other largest moves are O by 0.51 Å, O by 0.50 Å, O by 0.50 Å and O by 0.45 Å. The largest moments, in μB, are 0.51 on N, 0.20 on O and 0.16 on O.", "nearest_atoms_Å": ["N -0.30 -0.91 1.14", "Al 0.12 0.91 0.66", "O 0.03 -1.88 0.31", "O -1.40 -1.16 1.87", "O 1.67 1.01 -0.14", "O -1.39 1.15 -0.20", "O 0.13 2.03 2.02", "La 2.20 1.19 -2.55", "La 0.15 -2.36 -2.57", "La -1.86 1.27 -2.58", "La 0.29 -2.33 3.73"]}, "Bader_charges_and_volumes_in_HSE06": "N -0.01 e and 9.6 Å³; Al +2.53 e and 3.7 Å³; the perfect host's La +2.13 e and 18.6 Å³; the perfect host's O -1.42 e and 14.8 Å³", "elastic_dipole_eV": {"HSE06": [4.9, 11.0, 7.9, -5.2, 3.3, -0.1], "DD-r²SCAN": [2.8, 8.6, 7.1, -5.6, 3.4, -0.2], "r²SCAN": [1.1, 6.4, 9.1, -5.2, 3.3, -0.1]}, "relaxation_volume_Å3": {"HSE06": 10.9, "DD-r²SCAN": 8.7, "r²SCAN": 9.9}, "relaxation_volume_with_the_Fermi_level_at_the_conduction_band_Å3": {"HSE06": 14.2, "DD-r²SCAN": 10.7, "r²SCAN": 11.0}, "slopes_of_the_formation_energy": {"meV_per_%_of_biaxial_strain": {"(0 0 1)": {"HSE06": -63, "DD-r²SCAN": -26, "r²SCAN": 41}}, "meV_per_%_of_strain_under_uniaxial_stress": {"[1 0 0]": {"HSE06": -9, "DD-r²SCAN": -3, "r²SCAN": 9}, "[1 1 0]": {"HSE06": 16, "DD-r²SCAN": 21, "r²SCAN": 32}, "[0 1 0]": {"HSE06": -40, "DD-r²SCAN": -32, "r²SCAN": -17}}}}, {"charge": 2, "net_spin_μB": 1, "structure_in_HSE06": {"point_group_within_0.04_Å": "1", "in_words": "One Al has 3 O at 1.77 to 1.78 Å and 1 N at 1.94 Å, and lies 0.67 Å from a site of La, which in the perfect crystal has 7 neighbours at a mean 2.53 Å. One N lies between the sites, with 1 O at 1.36 Å, 1 Al at 1.94 Å, 1 La at 2.64 Å and 1 La at 2.88 Å. A site of O, which in the perfect crystal has 4 neighbours at a mean 2.38 Å, is empty, with 2 La at 2.46 to 2.47 Å, 1 Al at 2.56 Å and 1 La at 2.73 Å from its middle. The host's other largest moves are O by 0.52 Å, O by 0.41 Å, O by 0.37 Å and O by 0.36 Å. The largest moments, in μB, are 0.59 on N and 0.26 on O.", "nearest_atoms_Å": ["Al 1.12 -0.80 -0.32", "N 0.03 0.43 0.70", "O 0.70 1.28 1.53", "O 0.92 -2.56 -0.18", "O 2.64 0.12 -0.34", "O 0.67 -0.63 -2.03", "La -1.22 2.73 0.32", "La -3.17 -0.83 0.38", "La -1.16 0.41 -3.12", "La -1.22 0.25 3.29", "O -1.54 -2.00 1.87", "O 3.08 -1.99 1.97"]}, "Bader_charges_and_volumes_in_HSE06": "Al +2.52 e and 3.9 Å³; N -0.75 e and 15.7 Å³", "elastic_dipole_eV": {"HSE06": [-0.7, -7.7, 3.2, -2.7, -1.7, -2.2], "DD-r²SCAN": [-2.4, -9.5, 2.5, -2.8, -1.8, -2.3], "r²SCAN": [-3.3, -9.9, 3.4, -2.6, -1.7, -2.2]}, "relaxation_volume_Å3": {"HSE06": 0.5, "DD-r²SCAN": -0.8, "r²SCAN": -0.3}, "relaxation_volume_with_the_Fermi_level_at_the_conduction_band_Å3": {"HSE06": 2.2, "DD-r²SCAN": 0.2, "r²SCAN": 0.3}, "slopes_of_the_formation_energy": {"meV_per_%_of_biaxial_strain": {"(0 0 1)": {"HSE06": 123, "DD-r²SCAN": 150, "r²SCAN": 175}}, "meV_per_%_of_strain_under_uniaxial_stress": {"[1 0 0]": {"HSE06": -62, "DD-r²SCAN": -51, "r²SCAN": -41}, "[1 1 0]": {"HSE06": 81, "DD-r²SCAN": 88, "r²SCAN": 89}, "[0 1 0]": {"HSE06": 44, "DD-r²SCAN": 50, "r²SCAN": 52}}}}, {"charge": -1, "net_spin_μB": 0, "structure_in_HSE06": {"point_group_within_0.1_Å": "m", "in_words": "One Al has 3 O at 1.82 to 1.84 Å and 1 N at 1.86 Å, and lies 0.90 Å from a site of La, which in the perfect crystal has 7 neighbours at a mean 2.53 Å. One N has 1 Al at 1.86 Å and 3 La at 2.41 to 2.50 Å, and lies 0.38 Å from a site of O, which in the perfect crystal has 4 neighbours at a mean 2.38 Å. The host's other largest moves are O by 0.49 Å, O by 0.48 Å, O by 0.39 Å and O by 0.38 Å.", "nearest_atoms_Å": ["Al 0.80 -0.46 -0.11", "N -0.80 0.46 0.11", "O 2.39 0.40 0.11", "O 0.85 -2.27 0.11", "O 0.86 -0.49 -1.95", "La -1.03 2.77 0.74", "La -2.92 -0.50 0.75", "La -1.16 0.66 -2.36", "O -1.39 -1.86 2.42", "O 0.91 2.15 2.41"]}, "Bader_charges_and_volumes_in_HSE06": "Al +2.51 e and 4.2 Å³; N -2.01 e and 19.5 Å³", "elastic_dipole_eV": {"HSE06": [-5.7, -5.5, 2.7, 0.0, -0.1, 0.2], "DD-r²SCAN": [-7.3, -7.2, 1.4, 0.0, 0.0, 0.1], "r²SCAN": [-6.4, -6.4, 0.8, 0.0, 0.0, 0.1]}, "relaxation_volume_Å3": {"HSE06": -0.6, "DD-r²SCAN": -2.3, "r²SCAN": -2.6}, "relaxation_volume_with_the_Fermi_level_at_the_conduction_band_Å3": {"HSE06": -1.5, "DD-r²SCAN": -2.8, "r²SCAN": -2.9}, "slopes_of_the_formation_energy": {"meV_per_%_of_biaxial_strain": {"(0 0 1)": {"HSE06": 144, "DD-r²SCAN": 163, "r²SCAN": 138}}, "meV_per_%_of_strain_under_uniaxial_stress": {"[1 0 0], [0 1 0]": {"HSE06": 27, "DD-r²SCAN": 32, "r²SCAN": 27}, "[1 1 0]": {"HSE06": 20, "DD-r²SCAN": 30, "r²SCAN": 25}}}}], "levels": [{"transition": "(+4/+2)", "notes": ["These charges' lowest forms are different centres, on unlike sites, along unlike axes or with their parts exchanged. So this level and its shifts hold only if the defect can move from one to the other."], "above_the_valence_band_eV": {"HSE06": 1.89, "DD-r²SCAN": 2.22, "r²SCAN": 1.08}, "growth_of_its_distance_from_the_valence_band_meV_per_GPa": {"HSE06": -32, "DD-r²SCAN": -30, "r²SCAN": -32}, "growth_of_its_distance_from_the_conduction_band_meV_per_GPa": {"HSE06": 38, "DD-r²SCAN": 33, "r²SCAN": 34}}, {"transition": "(+2/-1)", "above_the_valence_band_eV": {"HSE06": 2.28, "DD-r²SCAN": 2.7, "r²SCAN": 1.51}, "growth_of_its_distance_from_the_valence_band_meV_per_GPa": {"HSE06": -2, "DD-r²SCAN": -3, "r²SCAN": -5}, "growth_of_its_distance_from_the_conduction_band_meV_per_GPa": {"HSE06": 8, "DD-r²SCAN": 6, "r²SCAN": 7}}], "agreement_of_the_methods": "Each of the defect's volumes and slopes has 3 methods. Of the 21 that aren't close to zero, they differ on the sign of 3 (the biaxial slope for the charge +4 on (0 0 1), the uniaxial slope for the charge +4 on [1 0 0] and the volume of the charge +2), and their range is a median 32% of the largest size. They agree on the order of the charges' volumes.", "series_in_HSE06": {"hydrostatic_pressure": {"volume_change_%": [-1.5, 0.0, 1.5], "pressure_GPa": [1.81, 0.0, -1.7], "band_gap_eV": [5.284, 5.28, 5.272], "charge_+4": {"change_in_formation_energy_meV": [115, 0, -132], "the_same_at_the_conduction_band_meV": [132, 0, -162], "mean_distance_from_N_to_its_2_nearest_O_Å": [1.331, 1.332, 1.332], "mean_distance_from_Al_to_its_3_nearest_O_Å": [1.751, 1.755, 1.758]}, "charge_+2": {"change_in_formation_energy_meV": [2, 0, -19], "the_same_at_the_conduction_band_meV": [10, 0, -34], "mean_distance_from_Al_to_its_3_nearest_O_Å": [1.775, 1.777, 1.778], "mean_distance_from_N_to_its_1_nearest_O_Å": [1.361, 1.362, 1.362]}, "charge_-1": {"change_in_formation_energy_meV": [-22, 0, -4], "mean_distance_from_Al_to_its_3_nearest_O_Å": [1.825, 1.827, 1.828], "mean_distance_from_N_to_its_1_nearest_Al_Å": [1.854, 1.858, 1.861]}, "(+4/+2)_between_different_centres_above_the_valence_band_eV": [1.836, 1.893, 1.949], "(+2/-1)_above_the_valence_band_eV": [2.269, 2.277, 2.282]}, "biaxial_strain_on_(0 0 1)": {"strain_%": [-2.0, -1.0, 0.0, 1.0, 2.0], "stress_GPa": [-5.24, -2.52, 0.0, 2.3, 4.39], "volume_change_per_unit_strain": 0.79, "band_gap_eV": [5.377, 5.353, 5.28, 5.163, 5.05], "rise_of_the_valence_top_beyond_its_mean_slope_meV": [62, 15, 0, 29, 56], "charge_+4": {"change_in_formation_energy_meV": [291, 107, 0, 22, -10], "the_same_at_the_conduction_band_meV": [681, 401, 0, -444, -928], "mean_distance_from_N_to_its_2_nearest_O_Å": [1.332, 1.332, 1.332, 1.332, 1.332], "mean_distance_from_Al_to_its_3_nearest_O_Å": [1.75, 1.753, 1.755, 1.756, 1.757]}, "charge_+2": {"change_in_formation_energy_meV": [-211, -115, 0, 156, 260], "the_same_at_the_conduction_band_meV": [-16, 32, 0, -77, -199], "mean_distance_from_Al_to_its_3_nearest_O_Å": [1.766, 1.772, 1.777, 1.781, 1.783], "mean_distance_from_N_to_its_1_nearest_O_Å": [1.363, 1.362, 1.362, 1.36, 1.359]}, "charge_-1": {"change_in_formation_energy_meV": [-421, -178, 0, 96, 151], "mean_distance_from_Al_to_its_3_nearest_O_Å": [1.813, 1.82, 1.827, 1.832, 1.837], "mean_distance_from_N_to_its_1_nearest_Al_Å": [1.838, 1.848, 1.858, 1.866, 1.874]}, "(+4/+2)_between_different_centres_above_the_valence_band_eV": [1.642, 1.782, 1.893, 1.96, 2.027], "(+2/-1)_above_the_valence_band_eV": [2.207, 2.256, 2.277, 2.257, 2.241]}, "uniaxial_stress_along_[1 0 0]_unless_another_is_named": {"strain_%": [-1.0, 0.0, 1.0], "stress_GPa": [-0.83, 0.0, 0.81], "volume_change_per_unit_strain": 0.13, "band_gap_eV": [5.257, 5.28, 5.249], "rise_of_the_valence_top_beyond_its_mean_slope_meV": [35, 0, 14], "charge_+4": {"direction": ["[1 1 0]", null, "[0 1 0]"], "change_in_formation_energy_meV": [122, 0, 11], "the_same_at_the_conduction_band_meV": [32, 0, -111], "mean_distance_from_N_to_its_2_nearest_O_Å": [1.332, 1.332, 1.332], "mean_distance_from_Al_to_its_3_nearest_O_Å": [1.755, 1.755, 1.754]}, "charge_+2": {"direction": ["[1 1 0]", null, "[1 0 0]"], "change_in_formation_energy_meV": [-13, 0, -40], "the_same_at_the_conduction_band_meV": [-58, 0, -102], "mean_distance_from_Al_to_its_3_nearest_O_Å": [1.774, 1.777, 1.776], "mean_distance_from_N_to_its_1_nearest_O_Å": [1.361, 1.362, 1.36]}, "charge_-1": {"direction": ["[1 0 0]", null, "[1 1 0]"], "change_in_formation_energy_meV": [-64, 0, 3], "mean_distance_from_Al_to_its_3_nearest_O_Å": [1.826, 1.827, 1.828], "mean_distance_from_N_to_its_1_nearest_Al_Å": [1.855, 1.858, 1.857]}, "(+4/+2)_between_different_centres_above_the_valence_band_eV": [1.825, 1.893, 1.867], "(+2/-1)_above_the_valence_band_eV": [2.26, 2.277, 2.291]}}, "run_times": ["HSE06 relaxation and search for lower states of the perfect supercell, in the DFT code (120 atoms): 48 s on one H200.", "HSE06 relaxation and search for lower states, in the DFT code, 3 runs (120 atoms): 33 to 53 s each on one H100.", "HSE06 relaxations and searches for lower states under strain of the perfect supercell, in the DFT code, 5 runs (120 atoms): 47 to 87 s each on one H200.", "HSE06 relaxations and searches for lower states under strain, in the DFT code, 3 runs (120 atoms): 211 to 228 s each on one H100.", "DD-r²SCAN relaxation and search for lower states of the perfect supercell, in the DFT code (120 atoms): 39 s on one H200.", "DD-r²SCAN relaxation and search for lower states, in the DFT code, 3 runs (120 atoms): 47 to 60 s each on one H100.", "r²SCAN relaxation and search for lower states of the perfect supercell, in the DFT code (120 atoms): 177 s on 8 vCPUs (AMD EPYC).", "r²SCAN relaxation and search for lower states, in the DFT code, 3 runs (120 atoms): 191 to 675 s each on 8 vCPUs (AMD EPYC, Intel Xeon)."]}